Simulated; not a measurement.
{"property": "nucleation of a metal on a surface: a small cluster, flat against heaped", "metal": "Re", "atoms": 6, "substrate": "β-Si₃N₄(10-10) with 4.5 NH₂ and 4.5 NH per nm²", "series": ["Re clusters on β-Si₃N₄(10-10) with 4.5 NH₂ and 4.5 NH per nm², by the number of atoms", "Clusters of 6 atoms on β-Si₃N₄(10-10) with 4.5 NH₂ and 4.5 NH per nm², by the metal", "Clusters of 6 Re atoms, by the substrate"], "slab": "The slab was cut from the bulk crystal, with six planes of Si. Its lowest layers are held at the bulk's places, and their cut bonds are capped with H. Its top was annealed with the learned potential PET-MAD-S 1.6, and r²SCAN+rVV10 then chose among several forms. Its cell has 120 atoms.", "method": "Plane-wave PAW DFT, with a dipole correction, a 2×2 k-mesh and 0.03 eV of Gaussian smearing, from which the energies are extrapolated to none. r²SCAN+rVV10 (cutoff 510 eV) chose the structures. PBEsol (510 eV) and rev-vdW-DF2 (510 eV) relaxed those again wherever they give a value, with no wider search. All are on r²SCAN+rVV10's lattice. HSE06+D3(BJ) (510 eV) gives single points on r²SCAN+rVV10's structures. In the DFT code each final energy had a search for lower electronic states with collinear spins, which doesn't try every magnetic order. There is no spin–orbit, zero-point or thermal term, and no vibrations were calculated. The free atom is in each method's lowest state, which needn't be the real atom's.", "search": "The learned potentials PET-MAD-S v1.6.0 and PET-OMat-S v1.0.0 (with D3) and a third one relaxed 546 random, grown and altered starts, and any that split or came within 4.3 Å of its periodic image was dropped. r²SCAN+rVV10 at 450 eV on a 1×1 k-mesh shifted off Γ began to relax 15 of their low structures, and went on with 4, of which 2 had the full settings. A potential also chose some of the relaxations' steps, but every structure here ends on DFT's own forces (at most 0.06 eV/Å, or 0.08 in the other relaxed methods).", "definitions": "A cluster is heaped if an atom sits on top of others, or stands over 1.2 Å above one and clearly further from the slab, so an upright one counts. Any other is called flat, and can be tilted, puckered or even three-dimensional. Either may be a saddle. One under which a bond of the slab has parted counts apart, as reacted. Reactions, alloying and defects weren't searched for. But for their difference, the energies are of the lower of flat and heaped, and a positive binding is a gain.", "known_errors": "This method missed our own marks against measurements. In r²SCAN+rVV10, dimers' binding on metals had a median error of 47% (0.09 eV; always guessing the measured median gives 34%), too strong in 6 of 14, with the right sign in 10 of 11 changes over 0.1 eV. Lone atoms' binding, nearly all on metals, had a median error of 26% (0.53 eV; always guessing the measured median gives 15%), too strong in 21 of 26, with the right sign in 48 of 62 changes over 0.1 eV. Whether the flat cluster of six is the lower gave the observed wetting in 50 of 59 pairs, and wrongly said 'wets' in 9 and 'does not wet' in 0, while guessing that metals alone are wetted gets 50. No nitride, silica or passivated face was among these. A search of twice the effort from another seed, on 25 random pairs of this sort, ended over 0.1 eV lower for 8 of 129 structures and as much higher for 1 (by at most 1.2 eV, or 11% of that one's binding against free atoms). It found 6 forms that the first hadn't, and missed 3. With a denser mesh (and a metal one layer thicker) or a wider sheet, the binding per atom of 12 clusters of four against free atoms moved by at most 0.09 eV (2%). Heaped less flat moved by at most 0.11 eV (10% of its mean size), but for one case whose new search missed the lowest heap, by 2.0 eV.", "doubts": ["Some of these results are doubtful; see the notes after them."], "energies_eV": {"heaped less flat, for the whole cluster (positive if flat is lower)": {"r²SCAN+rVV10": -4.81, "PBEsol": -4.95, "rev-vdW-DF2": -4.41, "HSE06+D3(BJ)": -4.72}, "binding per atom, against lone adatoms": {"r²SCAN+rVV10": 4.18, "PBEsol": 5.11, "rev-vdW-DF2": 4.64, "HSE06+D3(BJ)": 3.73}, "binding of the last atom, against a lone adatom": {"r²SCAN+rVV10": 6.79, "PBEsol": 7.73, "rev-vdW-DF2": 7.13}, "energy per atom over the bulk metal": {"r²SCAN+rVV10": 3.02, "PBEsol": 3.0, "rev-vdW-DF2": 2.86}, "binding per atom, against free atoms": {"r²SCAN+rVV10": 4.94, "PBEsol": 5.78, "rev-vdW-DF2": 5.23, "HSE06+D3(BJ)": 4.48}, "binding against two clusters, of 4 and 2 atoms": {"r²SCAN+rVV10": 7.45, "PBEsol": 7.75, "rev-vdW-DF2": 7.26, "HSE06+D3(BJ)": 7.02}, "binding against two clusters, of 3 and 3 atoms": {"r²SCAN+rVV10": 8.75, "PBEsol": 8.97, "rev-vdW-DF2": 8.56}}, "agreement_on_the_sign": {"heaped less flat, for the whole cluster (positive if flat is lower)": "all 4 methods agree", "binding per atom, against lone adatoms": "all 4 methods agree"}, "structures_in_r²SCAN+rVV10": {"surface_cell_ang": [[11.56, 0.0], [-1.57, 11.45]], "flat": {"shape": "three-dimensional", "raised_atoms": 0, "distances_between_neighbours_ang": [2.19, 2.27, 2.31, 2.35, 2.36, 2.38, 2.45, 2.76, 2.88], "each_atom's_nearest_in_the_slab_ang": ["H 2.36", "H 2.91", "N 2.28", "H 2.84, H 3.10", "N 2.22, H 2.53", "N 2.15"], "heights_over_the_clean_slab's_highest_atom_but_H_ang": [0.93, 1.6, 0.84, 1.55, 1.38, 1.27], "largest_move_of_a_slab_atom_but_H_ang": 0.31, "bader_charge_e": -0.05, "atoms'_Hirshfeld_moments_muB": [-0.7, 0.3, 0.5, 0.7, 0.9, 0.2], "moment_of_the_cell_muB": 2.0, "highest_filled_and_lowest_empty_level_on_the_mesh_from_the_vacuum_eV": [-3.96, -3.35], "binding_within_the_cluster_lifted_off_and_frozen_eV": 20.04, "binding_of_that_frozen_cluster_to_the_slab_eV": 4.78, "distance_to_its_periodic_image_ang": 7.1, "atoms_from_its_middle_ang": ["Re 0.07 0.75 -0.33", "Re -2.03 1.58 0.34", "Re -0.14 -1.59 -0.42", "Re 2.10 -1.21 0.29", "Re 2.32 1.04 0.12", "Re -2.32 -0.57 0.01"], "nearest_slab_atoms_ang": ["N -3.80 -1.52 -1.21", "N 3.52 2.36 -1.20", "N -1.32 -3.36 -1.24", "H -0.09 0.06 -2.58", "H 3.00 3.23 -0.96", "H -4.71 -0.98 -1.07", "H -4.02 -2.47 -0.90", "H 4.47 2.43 -0.83", "H -0.77 -4.21 -1.00", "H -2.20 -3.43 -0.76", "H 0.74 3.47 -0.85", "H 1.89 -1.59 -2.52", "H 4.73 -0.09 -0.90", "H -2.18 1.93 -2.54", "N -0.13 0.31 -3.59", "Si -1.37 -3.32 -3.02", "Si -3.58 -1.42 -3.01"]}, "heaped": {"shape": "three-dimensional", "raised_atoms": 3, "distances_between_neighbours_ang": [2.37, 2.38, 2.4, 2.41, 2.43, 2.43, 2.44, 2.44, 2.45, 2.46, 2.47, 2.47], "each_atom's_nearest_in_the_slab_ang": ["N 2.27, N 2.28, H 2.41, H 2.43", "H 2.84, H 2.97", "N 2.29", "H 4.50", "H 2.89, H 3.01, H 3.28", "N 2.25"], "heights_over_the_clean_slab's_highest_atom_but_H_ang": [-0.51, 1.24, 1.15, 2.92, 1.27, 1.15], "largest_move_of_a_slab_atom_but_H_ang": 0.32, "bader_charge_e": -0.04, "atoms'_Hirshfeld_moments_muB": [-0.1, 0.6, 0.0, 0.5, 0.6, 0.0], "moment_of_the_cell_muB": 2.0, "highest_filled_and_lowest_empty_level_on_the_mesh_from_the_vacuum_eV": [-3.85, -2.86], "binding_within_the_cluster_lifted_off_and_frozen_eV": 23.67, "binding_of_that_frozen_cluster_to_the_slab_eV": 5.97, "distance_to_its_periodic_image_ang": 9.1, "atoms_from_its_middle_ang": ["Re 0.01 -0.01 -1.71", "Re -1.31 1.14 0.04", "Re 1.12 1.29 -0.05", "Re 0.00 0.02 1.72", "Re 1.31 -1.14 0.07", "Re -1.12 -1.28 -0.06"], "nearest_slab_atoms_ang": ["N -2.42 -2.81 -1.07", "N 1.02 -1.01 -3.48", "N -1.12 0.86 -3.48", "N 2.49 2.81 -1.07", "H -1.73 1.28 -2.77", "H 1.54 -1.56 -2.79", "H 3.42 2.54 -0.75", "H -2.09 -3.74 -0.79", "H -3.39 -2.64 -0.77", "H 2.23 3.72 -0.70", "H -0.14 3.74 -0.80", "H 3.81 0.30 -0.78", "H 0.00 -4.07 -0.64", "N 1.55 1.78 -3.66", "H -4.05 -0.60 -0.62", "Si 2.11 0.20 -4.12", "Si -0.09 2.12 -4.12"]}}, "states_in_HSE06+D3(BJ)": {"flat": {"moment_of_the_cell_muB": 2.0, "highest_filled_and_lowest_empty_level_on_the_mesh_from_the_vacuum_eV": [-3.98, -2.99]}, "heaped": {"moment_of_the_cell_muB": 0.0, "highest_filled_and_lowest_empty_level_on_the_mesh_from_the_vacuum_eV": [-3.83, -2.39]}, "clean slab": {"band_edges_from_the_vacuum_on_a_2x2_mesh_through_Gamma_eV": [-5.44, -0.76]}, "D3's_part_of_heaped_less_flat_which_can_jump_with_coordination_eV": 0.14}, "lone_adatom": {"binding_against_the_free_atom_eV": {"r²SCAN+rVV10": 0.76, "PBEsol": 0.67, "rev-vdW-DF2": 0.58, "HSE06+D3(BJ)": 0.75}, "in_r²SCAN+rVV10": {"each_atom's_nearest_in_the_slab_ang": ["N 2.35, H 2.63, H 2.69"], "heights_over_the_clean_slab's_highest_atom_but_H_ang": [0.58], "largest_move_of_a_slab_atom_but_H_ang": 0.14, "bader_charge_e": -0.01, "atoms'_Hirshfeld_moments_muB": [4.7], "moment_of_the_cell_muB": 5.0, "highest_filled_and_lowest_empty_level_on_the_mesh_from_the_vacuum_eV": [-3.63, -1.92]}}, "free_atom's_unpaired_electrons": {"r²SCAN+rVV10": 5.0, "PBEsol": 5.0, "rev-vdW-DF2": 5.0, "HSE06+D3(BJ)": 5.0}, "bulk_metal_cohesive_energy_eV": {"r²SCAN+rVV10": 7.96, "PBEsol": 8.79, "rev-vdW-DF2": 8.08}, "clean_slab_in_r²SCAN+rVV10": {"band_edges_from_the_vacuum_on_a_2x2_mesh_through_Gamma_eV": [-4.8, -0.71]}, "other_runs": "Those of the lone adatom, the clean slab and the other references are in this pair's record of two atoms, and each smaller cluster's in its own.", "notes_on_the_results": {"doubts": ["Under the heaped cluster of 5, a slab atom over 4.5 Å away moved by 1.3 Å, so its energy may include a change of the surface itself.", "Under the heaped cluster, a slab atom over 4.5 Å away moved by 1.3 Å, so its energy may include a change of the surface itself.", "With 3, 4 and 5 Re a reacted structure lies lower in r²SCAN+rVV10, so the intact ones that the energies use are only metastable.", "The program questioned the state or energy of the lone adatom in HSE06+D3(BJ) (dispersion_reference_change)."]}, "run_times": ["relaxations with a learned potential, and not DFT, 4 runs (126 atoms): 2 to 27 s each on one shared H100.", "search for a cluster's structures on the learned potential PET-MAD-S v1.6.0 (126 atoms): 1,097 s on 8 vCPUs (Intel Xeon).", "search for a cluster's structures on the learned potential PET-OMat-S v1.0.0 (126 atoms): 864 s on 8 vCPUs (Intel Xeon).", "r²SCAN+rVV10 points of a first look at a cluster, in the DFT code, 7 runs (126 atoms): 16 to 22 s each on one H100.", "r²SCAN+rVV10 points of a first look at a cluster (first steps chosen on PET-OMat-S v1.0.0, corrected to them), in the DFT code, 4 runs (126 atoms): 28 to 32 s each on one H100.", "r²SCAN+rVV10 points of a first look at a cluster (first steps chosen on PET-MAD-S v1.6.0, corrected to them), in the DFT code, 4 runs (126 atoms): 32 to 41 s each on one H100.", "r²SCAN+rVV10 points that relax a cluster (first steps chosen on PET-OMat-S v1.0.0, corrected to them), in the DFT code (126 atoms): 35 s on one H100.", "r²SCAN+rVV10 points that relax a cluster, in the DFT code, 2 runs (126 atoms): 15 to 29 s each on one H100.", "r²SCAN+rVV10 points that relax a cluster (first steps chosen on PET-MAD-S v1.6.0, corrected to them), in the DFT code (126 atoms): 46 s on one H100.", "r²SCAN+rVV10 points that relax a cluster, with the search for lower states (first steps chosen on PET-OMat-S v1.0.0, corrected to them), in the DFT code (126 atoms): 103 s on one H100.", "r²SCAN+rVV10 points that relax a cluster, with the search for lower states (first steps chosen on PET-MAD-S v1.6.0, corrected to them), in the DFT code (126 atoms): 44 s on one H100.", "PBEsol points that relax a cluster, with the search for lower states (first steps chosen on PET-OMat-S v1.0.0, corrected to them), in the DFT code (126 atoms): 43 s on one H100.", "rev-vdW-DF2 points that relax a cluster, with the search for lower states (first steps chosen on PET-OMat-S v1.0.0, corrected to them), in the DFT code (126 atoms): 52 s on one H100.", "HSE06+D3(BJ) single point of a cluster on its slab, with the search for lower states, in the DFT code, 2 runs (126 atoms): 88 to 333 s each on one H100.", "r²SCAN+rVV10 single points of a cluster lifted off its slab, with the search for lower states, in the DFT code, 2 runs (6 atoms): 22 to 24 s each on one H100.", "PBEsol points that relax a cluster, with the search for lower states (first steps chosen on PET-MAD-S v1.6.0, corrected to them), in the DFT code (126 atoms): 66 s on one H100.", "rev-vdW-DF2 points that relax a cluster, with the search for lower states (first steps chosen on PET-MAD-S v1.6.0, corrected to them), in the DFT code (126 atoms): 61 s on one H100."]}